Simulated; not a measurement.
{"series": "Adsorption of the compounds MCp2 on Ru(0001), with a full layer of H in fcc hollows", "what_changes": "the central atom M", "about": "These values are gathered from the members' own records, and the series may have further members that aren't given here. A pair of members is compared in the methods that have both. The methods disagree on it if two put it in opposite orders, each by more than any stated margin, and it's otherwise too close to tell if one is within that margin. Signs are counted likewise. A percentage is null where the mean size is within the margin. Agreement between methods doesn't show that they're right.", "quantities": [{"quantity": "adsorption energy, in eV", "methods_and_checks": ["Plane-wave PAW DFT, with one adsorbate in a periodic slab's cell. A learned potential proposed the poses, r²SCAN+rVV10 relaxed the best, and the other functionals took its lowest structure, which they relaxed again on metals and left as it was elsewhere, so another form may be lower in them. Each value is for the lowest structure found in which the adsorbate stays whole, counted from the clean slab and the free adsorbate, and is negative for binding. A member that reacted in every start, or in effect in its lowest structure, is missing. Reactions weren't searched for and no barrier was calculated, so a member with no remark on a lower product may be only metastable too. Members can also differ in their cell, as each one's coverage shows, and unlike surfaces in their slab's thickness and in how fully they're ended."], "members": [{"member": "MgCp2", "note": "1.0 per nm²; no bond to the surface; its class is unchecked against measurements", "r²SCAN+rVV10": -0.62, "rev-vdW-DF2": -0.51, "vdW-DF2": -0.47}, {"member": "CoCp2", "note": "1.0 per nm²; no bond to the surface; its class is unchecked against measurements", "r²SCAN+rVV10": -1.15, "rev-vdW-DF2": -1.15, "vdW-DF2": -0.99}, {"member": "NiCp2", "note": "1.0 per nm²; no bond to the surface; its class is unchecked against measurements", "r²SCAN+rVV10": -0.75, "rev-vdW-DF2": -0.71, "vdW-DF2": -0.59}, {"member": "RuCp2", "note": "1.0 per nm²; no bond to the surface; its class is unchecked against measurements", "r²SCAN+rVV10": -0.61, "rev-vdW-DF2": -0.51, "vdW-DF2": -0.52}], "agreement": {"margin": 0.05, "all methods": {"on_each_member's_sign": {"agree": 4, "disagree": 0}, "on_each_pair's_order": {"agree": 5, "disagree": 0, "too_close_to_tell": 1}}, "rev-vdW-DF2 against r²SCAN+rVV10": {"on_each_member's_sign": {"agree": 4, "disagree": 0}, "on_each_pair's_order": {"agree": 5, "disagree": 0, "too_close_to_tell": 1}, "mean_difference": 0.0625, "mean_absolute_difference_as_percent_of_the_mean_size": 8.0, "mean_absolute_difference_in_changes_between_members_as_percent_of_their_mean_size": 22.3}, "vdW-DF2 against r²SCAN+rVV10": {"on_each_member's_sign": {"agree": 4, "disagree": 0}, "on_each_pair's_order": {"agree": 5, "disagree": 0, "too_close_to_tell": 1}, "mean_difference": 0.14, "mean_absolute_difference_as_percent_of_the_mean_size": 17.9, "mean_absolute_difference_in_changes_between_members_as_percent_of_their_mean_size": 12.6}}}]}